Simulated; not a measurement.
{"series": "Thermal ALD from Ir(acac)(CO)2 and SiH4", "what_changes": "the film or its face", "about": "These values are gathered from the members' own records, and the series may have further members that aren't given here. A pair of members is compared in the methods that have both. The methods disagree on it if two put it in opposite orders, each by more than any stated margin, and it's otherwise too close to tell if one is within that margin. Signs are counted likewise. A percentage is null where the mean size is within the margin. Agreement between methods doesn't show that they're right.", "quantities": [{"quantity": "the lowest temperature at which the precursor by itself goes on depositing its metal, or a carbide, nitride, oxide or phosphide of it, in K", "methods_and_checks": ["Our own mean-field simulations of thermal ALD on one face of the film, every 25 °C from 50 to 650 °C, with rate constants from plane-wave DFT: rev-vdW-DF2's structures and vibrations, and each functional's single points. Doses are 10 Pa of the precursor for 2 s and 100 Pa of each co-reactant for 10 s. optB88-vdW is close kin to rev-vdW-DF2, and RPBE has no dispersion, which can give a molecule a false barrier to landing. The model has only the film's own surface and buries free carbon only where a quantity says so, so it can miss the decomposition that ends a real window. It assumes that by-products never return, so that an uphill cycle can run, that a dose of Si or B limits itself, and that just one layer of a compound film can react in a cycle, and mixes freely. It also assumes that H and a co-reactant's own species don't crowd the precursor's, though in DFT's layers they do. Many windows rest on that, so a note gives rev-vdW-DF2's value with shared crowding where it differs. Each cycle has its own list of steps, whose choice can change a carbon-bearing precursor's growth hundreds of times, and decide whether there is any. A full layer can jam, since a step's products need their whole size in it, which can give a false lack of growth. Growth can be very sensitive to those sizes: making one residue 7% smaller cut one cycle's a hundredfold, and giving fragments that differ only in H their own sizes, in place of one, moved some onsets by over 200 K, in several functionals alike. Growth counts as the film's where it's near its composition, the precursor doesn't go on depositing with its residues, and no one foreign solid stays favoured, with over one atom a nm² of its foreign elements on the face, through all the doses (in unlimited growth, the precursor's) of the last cycle, or of most of the last ones where they swing. One usually is after some dose, so a real film may be impure. Growth doesn't count as self-limited where a longer dose of the precursor, or of a co-reactant with Al or Zn, was found to raise the deposit steeply, to several layers. All four functionals put every checked deposition from a halide, a carbonyl or RuO4 too far uphill, by about half of its enthalpy's mean size, so a lack of growth, or etching, may be false even where they agree. This model missed our pass mark against published processes (70% of each outcome right, and temperatures within 50 K, better than guessing their median and 75% in order). So did an earlier version, whose cases guided its changes. It ran at its own doses, on flat faces, and is fitted to no case, but wasn't built blind to any. Growth counted, self-limited or not, at any temperature that the paper tried, unless one foreign solid stayed favoured. The figures are rev-vdW-DF2's. Its new cases are too few for a pass. Of 6 processes that grew the metal, it grew it in 3, but all of those are just old cases with one more dose. In 6 that grew an oxide or a nitride, it grew no metal, but nothing else either. For 7 precursors, its temperatures of decomposition were a mean 219 K from the published ones (42% of the absolute temperature; +162 K with its sign), or 120 K (23%; +40 K) if their carbon can become graphite, against 85 K for guessing their median. Many of the published ones are only upper bounds, and one is disputed. On the old cases, which are no test of the changes, it grew the metal in 19 of the 24 that did (RPBE in 4, and rev-vdW-DF2 in 2 if every adsorbate crowds every other), and wrongly in 3 of the 11 that didn't. It was off by 78 K (16%; +58 K) in 18 lowest reported temperatures of growth, against 47 K for guessing, and by 267 K (50%; +255 K) in 8 of decomposition, or 126 K (24%; +37 K) with graphite, against 86 K. Temperatures outside 50 to 650 °C count as those ends, and without graphite 9 of the 15 precursors didn't decompose below 650 °C. Most of the processes that grew the metal burn the ligands of Ru, Rh or Ir, and none confirms the model's growth from a chloride, or of a silicide or an aluminide. The model also missed our pass mark on published processes for Co, Cu, Ni, Pt, W and four nitrides, with no silicide or aluminide among them. They were listed beforehand, but the model was then changed after runs on closely related cycles, and a few weren't calculated. In rev-vdW-DF2 it grew the metal in 13 of 15 that did (7 if every adsorbate crowds every other, and 4 in RPBE), though two of those were only a Cu precursor's own decomposition. The count stayed at 13 until more of nitrogen's steps were added, which made it 14, but that came after these results had been seen, so the gain is no test. It grew the metal in just 2 of 12 more that had been set aside as poorer tests. It grew a conducting nitride in 2 of 10 that did, and only from 450 °C. Of 28 that gave an oxide, another nitride or nothing, it wrongly grew the conductor in 11 (4 with that crowding), and nothing in 14. With O₂ or O₃ as the only co-reactant, all 12 processes of Co, Cu, Ni and W really gave oxides, but it gave the metal in 7. It was off by a mean 122 K (23% of the absolute temperature; +89 K with its sign) in 11 lowest reported temperatures of growth, most of all on the nitrides, against 79 K for guessing their median. In 11 temperatures of decomposition, many only bounds and none on Cu or Ni, it was off by 264 K (51%; +264 K), or 135 K (26%; +84 K) with graphite, against 66 K. Those figures count as 650 °C the 2 that didn't grow below that, and the 7 that didn't decompose (1 with graphite)."], "members": [{"member": "Ir(100)", "note": "No temperature can be given in rev-vdW-DF2, r²SCAN+rVV10, optB88-vdW and RPBE. The precursor's carbon has no sink in the model's main runs, so any that stays shuts the face, and limits the growth by assumption. A lack of deposition by the precursor alone, or a window's upper end, is therefore no sign that it's stable. In the other limit, if its carbon can also become graphite with no barrier, which may be too easy, the precursor alone first goes on depositing at 175 °C in rev-vdW-DF2. Only bare C atoms and chains become graphite, so any other fragments can jam the face, and delay that by over 100 K."}, {"member": "Ir(111)", "note": "No temperature can be given in RPBE. The precursor's carbon has no sink in the model's main runs, so any that stays shuts the face, and limits the growth by assumption. A lack of deposition by the precursor alone, or a window's upper end, is therefore no sign that it's stable. In the other limit, if its carbon can also become graphite with no barrier, which may be too easy, the precursor alone first goes on depositing at 175 °C in rev-vdW-DF2. Only bare C atoms and chains become graphite, so any other fragments can jam the face, and delay that by over 100 K.", "rev-vdW-DF2": 573.0, "r²SCAN+rVV10": 598.0, "optB88-vdW": 573.0}, {"member": "Ir(211)", "note": "No temperature can be given in RPBE. With shared crowding, 648 K. In the model all sites are alike, and each fragment and top has the best place that was found, so on this face every site can act as the step's edge, and the terraces have no paths of their own. As the precursor lands, a ligand already lets go of much of its hold on the metal, so its binding includes that, and its first barriers aren't those of the whole molecule. Whether a search finds such a form is partly chance, and can make similar precursors' binding differ by over 2 eV. The precursor's carbon has no sink in the model's main runs, so any that stays shuts the face, and limits the growth by assumption. A lack of deposition by the precursor alone, or a window's upper end, is therefore no sign that it's stable. In the other limit, if its carbon can also become graphite with no barrier, which may be too easy, the precursor alone first goes on depositing at 200 °C in rev-vdW-DF2. Only bare C atoms and chains become graphite, so any other fragments can jam the face, and delay that by over 100 K.", "rev-vdW-DF2": 898.0, "r²SCAN+rVV10": 823.0, "optB88-vdW": 523.0}, {"member": "IrSi(011)", "note": "No temperature can be given in r²SCAN+rVV10, optB88-vdW and RPBE. With shared crowding, 873 K. Any metal from the precursor by itself grows at this compound face's rates, though it would soon cover the face, so such growth may be false. As the precursor lands, a ligand already lets go of much of its hold on the metal, so its binding includes that, and its first barriers aren't those of the whole molecule. Whether a search finds such a form is partly chance, and can make similar precursors' binding differ by over 2 eV. The precursor's carbon has no sink in the model's main runs, so any that stays shuts the face, and limits the growth by assumption. A lack of deposition by the precursor alone, or a window's upper end, is therefore no sign that it's stable. In the other limit, if its carbon can also become graphite with no barrier, which may be too easy, the precursor alone first goes on depositing at 550 °C in rev-vdW-DF2. Only bare C atoms and chains become graphite, so any other fragments can jam the face, and delay that by over 100 K. Near or below the simulated amounts of O*, DFT's layers rebuild the face or react, so their saturation is unsure, and a real face may go on reacting.", "rev-vdW-DF2": 823.0}], "agreement": {"margin": 25.0, "all methods": {"on_each_member's_sign": {"agree": 2, "disagree": 0}, "on_each_pair's_order": {"agree": 0, "disagree": 1}}, "r²SCAN+rVV10 against rev-vdW-DF2": {"on_each_member's_sign": {"agree": 2, "disagree": 0}, "on_each_pair's_order": {"agree": 1, "disagree": 0}, "mean_difference": -25.0, "mean_absolute_difference_as_percent_of_the_mean_size": 6.8, "mean_absolute_difference_in_changes_between_members_as_percent_of_their_mean_size": 30.8}, "optB88-vdW against rev-vdW-DF2": {"on_each_member's_sign": {"agree": 2, "disagree": 0}, "on_each_pair's_order": {"agree": 0, "disagree": 1}, "mean_difference": -188.0, "mean_absolute_difference_as_percent_of_the_mean_size": 25.5, "mean_absolute_difference_in_changes_between_members_as_percent_of_their_mean_size": 115.4}}}, {"quantity": "the lowest temperature at which one dose of the precursor by itself leaves a C atom a nm² in broken ligands, in K", "methods_and_checks": ["Our own mean-field simulations of thermal ALD on one face of the film, every 25 °C from 50 to 650 °C, with rate constants from plane-wave DFT: rev-vdW-DF2's structures and vibrations, and each functional's single points. Doses are 10 Pa of the precursor for 2 s and 100 Pa of each co-reactant for 10 s. optB88-vdW is close kin to rev-vdW-DF2, and RPBE has no dispersion, which can give a molecule a false barrier to landing. The model has only the film's own surface and buries free carbon only where a quantity says so, so it can miss the decomposition that ends a real window. It assumes that by-products never return, so that an uphill cycle can run, that a dose of Si or B limits itself, and that just one layer of a compound film can react in a cycle, and mixes freely. It also assumes that H and a co-reactant's own species don't crowd the precursor's, though in DFT's layers they do. Many windows rest on that, so a note gives rev-vdW-DF2's value with shared crowding where it differs. Each cycle has its own list of steps, whose choice can change a carbon-bearing precursor's growth hundreds of times, and decide whether there is any. A full layer can jam, since a step's products need their whole size in it, which can give a false lack of growth. Growth can be very sensitive to those sizes: making one residue 7% smaller cut one cycle's a hundredfold, and giving fragments that differ only in H their own sizes, in place of one, moved some onsets by over 200 K, in several functionals alike. Growth counts as the film's where it's near its composition, the precursor doesn't go on depositing with its residues, and no one foreign solid stays favoured, with over one atom a nm² of its foreign elements on the face, through all the doses (in unlimited growth, the precursor's) of the last cycle, or of most of the last ones where they swing. One usually is after some dose, so a real film may be impure. Growth doesn't count as self-limited where a longer dose of the precursor, or of a co-reactant with Al or Zn, was found to raise the deposit steeply, to several layers. All four functionals put every checked deposition from a halide, a carbonyl or RuO4 too far uphill, by about half of its enthalpy's mean size, so a lack of growth, or etching, may be false even where they agree. This model missed our pass mark against published processes (70% of each outcome right, and temperatures within 50 K, better than guessing their median and 75% in order). So did an earlier version, whose cases guided its changes. It ran at its own doses, on flat faces, and is fitted to no case, but wasn't built blind to any. Growth counted, self-limited or not, at any temperature that the paper tried, unless one foreign solid stayed favoured. The figures are rev-vdW-DF2's. Its new cases are too few for a pass. Of 6 processes that grew the metal, it grew it in 3, but all of those are just old cases with one more dose. In 6 that grew an oxide or a nitride, it grew no metal, but nothing else either. For 7 precursors, its temperatures of decomposition were a mean 219 K from the published ones (42% of the absolute temperature; +162 K with its sign), or 120 K (23%; +40 K) if their carbon can become graphite, against 85 K for guessing their median. Many of the published ones are only upper bounds, and one is disputed. On the old cases, which are no test of the changes, it grew the metal in 19 of the 24 that did (RPBE in 4, and rev-vdW-DF2 in 2 if every adsorbate crowds every other), and wrongly in 3 of the 11 that didn't. It was off by 78 K (16%; +58 K) in 18 lowest reported temperatures of growth, against 47 K for guessing, and by 267 K (50%; +255 K) in 8 of decomposition, or 126 K (24%; +37 K) with graphite, against 86 K. Temperatures outside 50 to 650 °C count as those ends, and without graphite 9 of the 15 precursors didn't decompose below 650 °C. Most of the processes that grew the metal burn the ligands of Ru, Rh or Ir, and none confirms the model's growth from a chloride, or of a silicide or an aluminide. The model also missed our pass mark on published processes for Co, Cu, Ni, Pt, W and four nitrides, with no silicide or aluminide among them. They were listed beforehand, but the model was then changed after runs on closely related cycles, and a few weren't calculated. In rev-vdW-DF2 it grew the metal in 13 of 15 that did (7 if every adsorbate crowds every other, and 4 in RPBE), though two of those were only a Cu precursor's own decomposition. The count stayed at 13 until more of nitrogen's steps were added, which made it 14, but that came after these results had been seen, so the gain is no test. It grew the metal in just 2 of 12 more that had been set aside as poorer tests. It grew a conducting nitride in 2 of 10 that did, and only from 450 °C. Of 28 that gave an oxide, another nitride or nothing, it wrongly grew the conductor in 11 (4 with that crowding), and nothing in 14. With O₂ or O₃ as the only co-reactant, all 12 processes of Co, Cu, Ni and W really gave oxides, but it gave the metal in 7. It was off by a mean 122 K (23% of the absolute temperature; +89 K with its sign) in 11 lowest reported temperatures of growth, most of all on the nitrides, against 79 K for guessing their median. In 11 temperatures of decomposition, many only bounds and none on Cu or Ni, it was off by 264 K (51%; +264 K), or 135 K (26%; +84 K) with graphite, against 66 K. Those figures count as 650 °C the 2 that didn't grow below that, and the 7 that didn't decompose (1 with graphite)."], "members": [{"member": "Ir(100)", "note": "Perhaps lower in rev-vdW-DF2, r²SCAN+rVV10, optB88-vdW and RPBE. The precursor's carbon has no sink in the model's main runs, so any that stays shuts the face, and limits the growth by assumption. A lack of deposition by the precursor alone, or a window's upper end, is therefore no sign that it's stable. In the other limit, if its carbon can also become graphite with no barrier, which may be too easy, the precursor alone first goes on depositing at 175 °C in rev-vdW-DF2. Only bare C atoms and chains become graphite, so any other fragments can jam the face, and delay that by over 100 K.", "rev-vdW-DF2": 323.0, "r²SCAN+rVV10": 323.0, "optB88-vdW": 323.0, "RPBE": 323.0}, {"member": "Ir(111)", "note": "None up to 923 K in RPBE. Perhaps lower in rev-vdW-DF2, r²SCAN+rVV10 and optB88-vdW. The precursor's carbon has no sink in the model's main runs, so any that stays shuts the face, and limits the growth by assumption. A lack of deposition by the precursor alone, or a window's upper end, is therefore no sign that it's stable. In the other limit, if its carbon can also become graphite with no barrier, which may be too easy, the precursor alone first goes on depositing at 175 °C in rev-vdW-DF2. Only bare C atoms and chains become graphite, so any other fragments can jam the face, and delay that by over 100 K.", "rev-vdW-DF2": 323.0, "r²SCAN+rVV10": 323.0, "optB88-vdW": 323.0}, {"member": "Ir(211)", "note": "Perhaps lower in rev-vdW-DF2, r²SCAN+rVV10, optB88-vdW and RPBE. In the model all sites are alike, and each fragment and top has the best place that was found, so on this face every site can act as the step's edge, and the terraces have no paths of their own. As the precursor lands, a ligand already lets go of much of its hold on the metal, so its binding includes that, and its first barriers aren't those of the whole molecule. Whether a search finds such a form is partly chance, and can make similar precursors' binding differ by over 2 eV. The precursor's carbon has no sink in the model's main runs, so any that stays shuts the face, and limits the growth by assumption. A lack of deposition by the precursor alone, or a window's upper end, is therefore no sign that it's stable. In the other limit, if its carbon can also become graphite with no barrier, which may be too easy, the precursor alone first goes on depositing at 200 °C in rev-vdW-DF2. Only bare C atoms and chains become graphite, so any other fragments can jam the face, and delay that by over 100 K.", "rev-vdW-DF2": 323.0, "r²SCAN+rVV10": 323.0, "optB88-vdW": 323.0, "RPBE": 323.0}, {"member": "IrSi(011)", "note": "Perhaps lower in rev-vdW-DF2, r²SCAN+rVV10, optB88-vdW and RPBE. Any metal from the precursor by itself grows at this compound face's rates, though it would soon cover the face, so such growth may be false. As the precursor lands, a ligand already lets go of much of its hold on the metal, so its binding includes that, and its first barriers aren't those of the whole molecule. Whether a search finds such a form is partly chance, and can make similar precursors' binding differ by over 2 eV. The precursor's carbon has no sink in the model's main runs, so any that stays shuts the face, and limits the growth by assumption. A lack of deposition by the precursor alone, or a window's upper end, is therefore no sign that it's stable. In the other limit, if its carbon can also become graphite with no barrier, which may be too easy, the precursor alone first goes on depositing at 550 °C in rev-vdW-DF2. Only bare C atoms and chains become graphite, so any other fragments can jam the face, and delay that by over 100 K. Near or below the simulated amounts of O*, DFT's layers rebuild the face or react, so their saturation is unsure, and a real face may go on reacting.", "rev-vdW-DF2": 323.0, "r²SCAN+rVV10": 323.0, "optB88-vdW": 323.0, "RPBE": 323.0}], "agreement": {"margin": 25.0, "all methods but RPBE": {"on_each_member's_sign": {"agree": 4, "disagree": 0}, "on_each_pair's_order": {"agree": 0, "disagree": 0, "too_close_to_tell": 6}}, "all methods": {"on_each_member's_sign": {"agree": 4, "disagree": 0}, "on_each_pair's_order": {"agree": 0, "disagree": 0, "too_close_to_tell": 6}}, "r²SCAN+rVV10 against rev-vdW-DF2": {"on_each_member's_sign": {"agree": 4, "disagree": 0}, "on_each_pair's_order": {"agree": 0, "disagree": 0, "too_close_to_tell": 6}, "mean_difference": 0.0, "mean_absolute_difference_as_percent_of_the_mean_size": 0.0, "mean_absolute_difference_in_changes_between_members_as_percent_of_their_mean_size": null}, "optB88-vdW against rev-vdW-DF2": {"on_each_member's_sign": {"agree": 4, "disagree": 0}, "on_each_pair's_order": {"agree": 0, "disagree": 0, "too_close_to_tell": 6}, "mean_difference": 0.0, "mean_absolute_difference_as_percent_of_the_mean_size": 0.0, "mean_absolute_difference_in_changes_between_members_as_percent_of_their_mean_size": null}, "RPBE against rev-vdW-DF2": {"on_each_member's_sign": {"agree": 3, "disagree": 0}, "on_each_pair's_order": {"agree": 0, "disagree": 0, "too_close_to_tell": 3}, "mean_difference": 0.0, "mean_absolute_difference_as_percent_of_the_mean_size": 0.0, "mean_absolute_difference_in_changes_between_members_as_percent_of_their_mean_size": null}}}, {"quantity": "the lowest temperature at which the precursor by itself goes on depositing if its carbon can also become graphite with no barrier, in K", "methods_and_checks": ["Our own mean-field simulations of thermal ALD on one face of the film, every 25 °C from 50 to 650 °C, with rate constants from plane-wave DFT: rev-vdW-DF2's structures and vibrations, and each functional's single points. Doses are 10 Pa of the precursor for 2 s and 100 Pa of each co-reactant for 10 s. optB88-vdW is close kin to rev-vdW-DF2, and RPBE has no dispersion, which can give a molecule a false barrier to landing. The model has only the film's own surface and buries free carbon only where a quantity says so, so it can miss the decomposition that ends a real window. It assumes that by-products never return, so that an uphill cycle can run, that a dose of Si or B limits itself, and that just one layer of a compound film can react in a cycle, and mixes freely. It also assumes that H and a co-reactant's own species don't crowd the precursor's, though in DFT's layers they do. Many windows rest on that, so a note gives rev-vdW-DF2's value with shared crowding where it differs. Each cycle has its own list of steps, whose choice can change a carbon-bearing precursor's growth hundreds of times, and decide whether there is any. A full layer can jam, since a step's products need their whole size in it, which can give a false lack of growth. Growth can be very sensitive to those sizes: making one residue 7% smaller cut one cycle's a hundredfold, and giving fragments that differ only in H their own sizes, in place of one, moved some onsets by over 200 K, in several functionals alike. Growth counts as the film's where it's near its composition, the precursor doesn't go on depositing with its residues, and no one foreign solid stays favoured, with over one atom a nm² of its foreign elements on the face, through all the doses (in unlimited growth, the precursor's) of the last cycle, or of most of the last ones where they swing. One usually is after some dose, so a real film may be impure. Growth doesn't count as self-limited where a longer dose of the precursor, or of a co-reactant with Al or Zn, was found to raise the deposit steeply, to several layers. All four functionals put every checked deposition from a halide, a carbonyl or RuO4 too far uphill, by about half of its enthalpy's mean size, so a lack of growth, or etching, may be false even where they agree. This model missed our pass mark against published processes (70% of each outcome right, and temperatures within 50 K, better than guessing their median and 75% in order). So did an earlier version, whose cases guided its changes. It ran at its own doses, on flat faces, and is fitted to no case, but wasn't built blind to any. Growth counted, self-limited or not, at any temperature that the paper tried, unless one foreign solid stayed favoured. The figures are rev-vdW-DF2's. Its new cases are too few for a pass. Of 6 processes that grew the metal, it grew it in 3, but all of those are just old cases with one more dose. In 6 that grew an oxide or a nitride, it grew no metal, but nothing else either. For 7 precursors, its temperatures of decomposition were a mean 219 K from the published ones (42% of the absolute temperature; +162 K with its sign), or 120 K (23%; +40 K) if their carbon can become graphite, against 85 K for guessing their median. Many of the published ones are only upper bounds, and one is disputed. On the old cases, which are no test of the changes, it grew the metal in 19 of the 24 that did (RPBE in 4, and rev-vdW-DF2 in 2 if every adsorbate crowds every other), and wrongly in 3 of the 11 that didn't. It was off by 78 K (16%; +58 K) in 18 lowest reported temperatures of growth, against 47 K for guessing, and by 267 K (50%; +255 K) in 8 of decomposition, or 126 K (24%; +37 K) with graphite, against 86 K. Temperatures outside 50 to 650 °C count as those ends, and without graphite 9 of the 15 precursors didn't decompose below 650 °C. Most of the processes that grew the metal burn the ligands of Ru, Rh or Ir, and none confirms the model's growth from a chloride, or of a silicide or an aluminide. The model also missed our pass mark on published processes for Co, Cu, Ni, Pt, W and four nitrides, with no silicide or aluminide among them. They were listed beforehand, but the model was then changed after runs on closely related cycles, and a few weren't calculated. In rev-vdW-DF2 it grew the metal in 13 of 15 that did (7 if every adsorbate crowds every other, and 4 in RPBE), though two of those were only a Cu precursor's own decomposition. The count stayed at 13 until more of nitrogen's steps were added, which made it 14, but that came after these results had been seen, so the gain is no test. It grew the metal in just 2 of 12 more that had been set aside as poorer tests. It grew a conducting nitride in 2 of 10 that did, and only from 450 °C. Of 28 that gave an oxide, another nitride or nothing, it wrongly grew the conductor in 11 (4 with that crowding), and nothing in 14. With O₂ or O₃ as the only co-reactant, all 12 processes of Co, Cu, Ni and W really gave oxides, but it gave the metal in 7. It was off by a mean 122 K (23% of the absolute temperature; +89 K with its sign) in 11 lowest reported temperatures of growth, most of all on the nitrides, against 79 K for guessing their median. In 11 temperatures of decomposition, many only bounds and none on Cu or Ni, it was off by 264 K (51%; +264 K), or 135 K (26%; +84 K) with graphite, against 66 K. Those figures count as 650 °C the 2 that didn't grow below that, and the 7 that didn't decompose (1 with graphite)."], "members": [{"member": "Ir(100)", "note": "With shared crowding, 473 K. The precursor's carbon has no sink in the model's main runs, so any that stays shuts the face, and limits the growth by assumption. A lack of deposition by the precursor alone, or a window's upper end, is therefore no sign that it's stable. In the other limit, if its carbon can also become graphite with no barrier, which may be too easy, the precursor alone first goes on depositing at 175 °C in rev-vdW-DF2. Only bare C atoms and chains become graphite, so any other fragments can jam the face, and delay that by over 100 K.", "rev-vdW-DF2": 448.0, "r²SCAN+rVV10": 448.0, "optB88-vdW": 473.0, "RPBE": 448.0}, {"member": "Ir(111)", "note": "The precursor's carbon has no sink in the model's main runs, so any that stays shuts the face, and limits the growth by assumption. A lack of deposition by the precursor alone, or a window's upper end, is therefore no sign that it's stable. In the other limit, if its carbon can also become graphite with no barrier, which may be too easy, the precursor alone first goes on depositing at 175 °C in rev-vdW-DF2. Only bare C atoms and chains become graphite, so any other fragments can jam the face, and delay that by over 100 K.", "rev-vdW-DF2": 448.0, "r²SCAN+rVV10": 473.0, "optB88-vdW": 448.0, "RPBE": 523.0}, {"member": "Ir(211)", "note": "In the model all sites are alike, and each fragment and top has the best place that was found, so on this face every site can act as the step's edge, and the terraces have no paths of their own. As the precursor lands, a ligand already lets go of much of its hold on the metal, so its binding includes that, and its first barriers aren't those of the whole molecule. Whether a search finds such a form is partly chance, and can make similar precursors' binding differ by over 2 eV. The precursor's carbon has no sink in the model's main runs, so any that stays shuts the face, and limits the growth by assumption. A lack of deposition by the precursor alone, or a window's upper end, is therefore no sign that it's stable. In the other limit, if its carbon can also become graphite with no barrier, which may be too easy, the precursor alone first goes on depositing at 200 °C in rev-vdW-DF2. Only bare C atoms and chains become graphite, so any other fragments can jam the face, and delay that by over 100 K.", "rev-vdW-DF2": 473.0, "r²SCAN+rVV10": 498.0, "optB88-vdW": 498.0, "RPBE": 448.0}, {"member": "IrSi(011)", "note": "No temperature can be given in r²SCAN+rVV10, optB88-vdW and RPBE. With shared crowding, 873 K. Any metal from the precursor by itself grows at this compound face's rates, though it would soon cover the face, so such growth may be false. As the precursor lands, a ligand already lets go of much of its hold on the metal, so its binding includes that, and its first barriers aren't those of the whole molecule. Whether a search finds such a form is partly chance, and can make similar precursors' binding differ by over 2 eV. The precursor's carbon has no sink in the model's main runs, so any that stays shuts the face, and limits the growth by assumption. A lack of deposition by the precursor alone, or a window's upper end, is therefore no sign that it's stable. In the other limit, if its carbon can also become graphite with no barrier, which may be too easy, the precursor alone first goes on depositing at 550 °C in rev-vdW-DF2. Only bare C atoms and chains become graphite, so any other fragments can jam the face, and delay that by over 100 K. Near or below the simulated amounts of O*, DFT's layers rebuild the face or react, so their saturation is unsure, and a real face may go on reacting.", "rev-vdW-DF2": 823.0}], "agreement": {"margin": 25.0, "all methods but RPBE": {"on_each_member's_sign": {"agree": 3, "disagree": 0}, "on_each_pair's_order": {"agree": 0, "disagree": 0, "too_close_to_tell": 3}}, "all methods": {"on_each_member's_sign": {"agree": 3, "disagree": 0}, "on_each_pair's_order": {"agree": 0, "disagree": 1, "too_close_to_tell": 2}}, "r²SCAN+rVV10 against rev-vdW-DF2": {"on_each_member's_sign": {"agree": 3, "disagree": 0}, "on_each_pair's_order": {"agree": 0, "disagree": 0, "too_close_to_tell": 3}, "mean_difference": 16.7, "mean_absolute_difference_as_percent_of_the_mean_size": 3.7, "mean_absolute_difference_in_changes_between_members_as_percent_of_their_mean_size": null}, "optB88-vdW against rev-vdW-DF2": {"on_each_member's_sign": {"agree": 3, "disagree": 0}, "on_each_pair's_order": {"agree": 0, "disagree": 0, "too_close_to_tell": 3}, "mean_difference": 16.7, "mean_absolute_difference_as_percent_of_the_mean_size": 3.7, "mean_absolute_difference_in_changes_between_members_as_percent_of_their_mean_size": null}, "RPBE against rev-vdW-DF2": {"on_each_member's_sign": {"agree": 3, "disagree": 0}, "on_each_pair's_order": {"agree": 0, "disagree": 0, "too_close_to_tell": 3}, "mean_difference": 16.7, "mean_absolute_difference_as_percent_of_the_mean_size": 7.3, "mean_absolute_difference_in_changes_between_members_as_percent_of_their_mean_size": null}}}, {"quantity": "the width of the film's window of self-limited growth up to 400 °C, in K (25 for each temperature in it)", "methods_and_checks": ["Our own mean-field simulations of thermal ALD on one face of the film, every 25 °C from 50 to 650 °C, with rate constants from plane-wave DFT: rev-vdW-DF2's structures and vibrations, and each functional's single points. Doses are 10 Pa of the precursor for 2 s and 100 Pa of each co-reactant for 10 s. optB88-vdW is close kin to rev-vdW-DF2, and RPBE has no dispersion, which can give a molecule a false barrier to landing. The model has only the film's own surface and buries free carbon only where a quantity says so, so it can miss the decomposition that ends a real window. It assumes that by-products never return, so that an uphill cycle can run, that a dose of Si or B limits itself, and that just one layer of a compound film can react in a cycle, and mixes freely. It also assumes that H and a co-reactant's own species don't crowd the precursor's, though in DFT's layers they do. Many windows rest on that, so a note gives rev-vdW-DF2's value with shared crowding where it differs. Each cycle has its own list of steps, whose choice can change a carbon-bearing precursor's growth hundreds of times, and decide whether there is any. A full layer can jam, since a step's products need their whole size in it, which can give a false lack of growth. Growth can be very sensitive to those sizes: making one residue 7% smaller cut one cycle's a hundredfold, and giving fragments that differ only in H their own sizes, in place of one, moved some onsets by over 200 K, in several functionals alike. Growth counts as the film's where it's near its composition, the precursor doesn't go on depositing with its residues, and no one foreign solid stays favoured, with over one atom a nm² of its foreign elements on the face, through all the doses (in unlimited growth, the precursor's) of the last cycle, or of most of the last ones where they swing. One usually is after some dose, so a real film may be impure. Growth doesn't count as self-limited where a longer dose of the precursor, or of a co-reactant with Al or Zn, was found to raise the deposit steeply, to several layers. All four functionals put every checked deposition from a halide, a carbonyl or RuO4 too far uphill, by about half of its enthalpy's mean size, so a lack of growth, or etching, may be false even where they agree. This model missed our pass mark against published processes (70% of each outcome right, and temperatures within 50 K, better than guessing their median and 75% in order). So did an earlier version, whose cases guided its changes. It ran at its own doses, on flat faces, and is fitted to no case, but wasn't built blind to any. Growth counted, self-limited or not, at any temperature that the paper tried, unless one foreign solid stayed favoured. The figures are rev-vdW-DF2's. Its new cases are too few for a pass. Of 6 processes that grew the metal, it grew it in 3, but all of those are just old cases with one more dose. In 6 that grew an oxide or a nitride, it grew no metal, but nothing else either. For 7 precursors, its temperatures of decomposition were a mean 219 K from the published ones (42% of the absolute temperature; +162 K with its sign), or 120 K (23%; +40 K) if their carbon can become graphite, against 85 K for guessing their median. Many of the published ones are only upper bounds, and one is disputed. On the old cases, which are no test of the changes, it grew the metal in 19 of the 24 that did (RPBE in 4, and rev-vdW-DF2 in 2 if every adsorbate crowds every other), and wrongly in 3 of the 11 that didn't. It was off by 78 K (16%; +58 K) in 18 lowest reported temperatures of growth, against 47 K for guessing, and by 267 K (50%; +255 K) in 8 of decomposition, or 126 K (24%; +37 K) with graphite, against 86 K. Temperatures outside 50 to 650 °C count as those ends, and without graphite 9 of the 15 precursors didn't decompose below 650 °C. Most of the processes that grew the metal burn the ligands of Ru, Rh or Ir, and none confirms the model's growth from a chloride, or of a silicide or an aluminide. The model also missed our pass mark on published processes for Co, Cu, Ni, Pt, W and four nitrides, with no silicide or aluminide among them. They were listed beforehand, but the model was then changed after runs on closely related cycles, and a few weren't calculated. In rev-vdW-DF2 it grew the metal in 13 of 15 that did (7 if every adsorbate crowds every other, and 4 in RPBE), though two of those were only a Cu precursor's own decomposition. The count stayed at 13 until more of nitrogen's steps were added, which made it 14, but that came after these results had been seen, so the gain is no test. It grew the metal in just 2 of 12 more that had been set aside as poorer tests. It grew a conducting nitride in 2 of 10 that did, and only from 450 °C. Of 28 that gave an oxide, another nitride or nothing, it wrongly grew the conductor in 11 (4 with that crowding), and nothing in 14. With O₂ or O₃ as the only co-reactant, all 12 processes of Co, Cu, Ni and W really gave oxides, but it gave the metal in 7. It was off by a mean 122 K (23% of the absolute temperature; +89 K with its sign) in 11 lowest reported temperatures of growth, most of all on the nitrides, against 79 K for guessing their median. In 11 temperatures of decomposition, many only bounds and none on Cu or Ni, it was off by 264 K (51%; +264 K), or 135 K (26%; +84 K) with graphite, against 66 K. Those figures count as 650 °C the 2 that didn't grow below that, and the 7 that didn't decompose (1 with graphite)."], "members": [{"member": "Ir(100)", "note": "The precursor's carbon has no sink in the model's main runs, so any that stays shuts the face, and limits the growth by assumption. A lack of deposition by the precursor alone, or a window's upper end, is therefore no sign that it's stable. In the other limit, if its carbon can also become graphite with no barrier, which may be too easy, the precursor alone first goes on depositing at 175 °C in rev-vdW-DF2. Only bare C atoms and chains become graphite, so any other fragments can jam the face, and delay that by over 100 K.", "rev-vdW-DF2": 0.0, "r²SCAN+rVV10": 0.0, "optB88-vdW": 0.0, "RPBE": 0.0}, {"member": "Ir(111)", "note": "The precursor's carbon has no sink in the model's main runs, so any that stays shuts the face, and limits the growth by assumption. A lack of deposition by the precursor alone, or a window's upper end, is therefore no sign that it's stable. In the other limit, if its carbon can also become graphite with no barrier, which may be too easy, the precursor alone first goes on depositing at 175 °C in rev-vdW-DF2. Only bare C atoms and chains become graphite, so any other fragments can jam the face, and delay that by over 100 K.", "rev-vdW-DF2": 0.0, "r²SCAN+rVV10": 0.0, "optB88-vdW": 0.0, "RPBE": 0.0}, {"member": "Ir(211)", "note": "In the model all sites are alike, and each fragment and top has the best place that was found, so on this face every site can act as the step's edge, and the terraces have no paths of their own. As the precursor lands, a ligand already lets go of much of its hold on the metal, so its binding includes that, and its first barriers aren't those of the whole molecule. Whether a search finds such a form is partly chance, and can make similar precursors' binding differ by over 2 eV. The precursor's carbon has no sink in the model's main runs, so any that stays shuts the face, and limits the growth by assumption. A lack of deposition by the precursor alone, or a window's upper end, is therefore no sign that it's stable. In the other limit, if its carbon can also become graphite with no barrier, which may be too easy, the precursor alone first goes on depositing at 200 °C in rev-vdW-DF2. Only bare C atoms and chains become graphite, so any other fragments can jam the face, and delay that by over 100 K.", "rev-vdW-DF2": 0.0, "r²SCAN+rVV10": 0.0, "optB88-vdW": 0.0, "RPBE": 0.0}, {"member": "IrSi(011)", "note": "Any metal from the precursor by itself grows at this compound face's rates, though it would soon cover the face, so such growth may be false. As the precursor lands, a ligand already lets go of much of its hold on the metal, so its binding includes that, and its first barriers aren't those of the whole molecule. Whether a search finds such a form is partly chance, and can make similar precursors' binding differ by over 2 eV. The precursor's carbon has no sink in the model's main runs, so any that stays shuts the face, and limits the growth by assumption. A lack of deposition by the precursor alone, or a window's upper end, is therefore no sign that it's stable. In the other limit, if its carbon can also become graphite with no barrier, which may be too easy, the precursor alone first goes on depositing at 550 °C in rev-vdW-DF2. Only bare C atoms and chains become graphite, so any other fragments can jam the face, and delay that by over 100 K. In rev-vdW-DF2 at 350 to 400 °C a dose converts or removes nearly all of the main solid in the one layer within reach, so with a deeper reach it might go on. Near or below the simulated amounts of O*, DFT's layers rebuild the face or react, so their saturation is unsure, and a real face may go on reacting.", "rev-vdW-DF2": 0.0, "r²SCAN+rVV10": 0.0, "optB88-vdW": 0.0, "RPBE": 0.0}], "agreement": {"margin": 25.0, "all methods but RPBE": {"on_each_member's_sign": {"agree": 0, "disagree": 0, "too_close_to_tell": 4}, "on_each_pair's_order": {"agree": 0, "disagree": 0, "too_close_to_tell": 6}}, "all methods": {"on_each_member's_sign": {"agree": 0, "disagree": 0, "too_close_to_tell": 4}, "on_each_pair's_order": {"agree": 0, "disagree": 0, "too_close_to_tell": 6}}, "r²SCAN+rVV10 against rev-vdW-DF2": {"on_each_member's_sign": {"agree": 0, "disagree": 0, "too_close_to_tell": 4}, "on_each_pair's_order": {"agree": 0, "disagree": 0, "too_close_to_tell": 6}, "mean_difference": 0.0, "mean_absolute_difference_as_percent_of_the_mean_size": null, "mean_absolute_difference_in_changes_between_members_as_percent_of_their_mean_size": null}, "optB88-vdW against rev-vdW-DF2": {"on_each_member's_sign": {"agree": 0, "disagree": 0, "too_close_to_tell": 4}, "on_each_pair's_order": {"agree": 0, "disagree": 0, "too_close_to_tell": 6}, "mean_difference": 0.0, "mean_absolute_difference_as_percent_of_the_mean_size": null, "mean_absolute_difference_in_changes_between_members_as_percent_of_their_mean_size": null}, "RPBE against rev-vdW-DF2": {"on_each_member's_sign": {"agree": 0, "disagree": 0, "too_close_to_tell": 4}, "on_each_pair's_order": {"agree": 0, "disagree": 0, "too_close_to_tell": 6}, "mean_difference": 0.0, "mean_absolute_difference_as_percent_of_the_mean_size": null, "mean_absolute_difference_in_changes_between_members_as_percent_of_their_mean_size": null}}}]}